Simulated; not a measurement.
{"formula": "Ca2Bi2O7", "space_group": "Imma", "property": "orbital make-up of the electronic states", "method": {"name": "r²SCAN, with Löwdin's projections of the states", "program": "our DFT code", "known_error": "In our tests on 61 crystals, our DFT code and VASP agreed within 0.05 eV on a centre and 1 point on a share nine times in ten, but another choice of orbitals often changes a share by 10 to 60% of itself, and typically moves a centre by 0.1 eV, or by 0.3 for an early metal's d and 0.7 for a metal's p."}, "notes": ["Our DFT code projects the states on free atoms' orbitals, made orthogonal by Löwdin's method, and our own script averages over energy, so counts and shares are approximate.", "A shell's centre is the mean energy of the middle 80% of its filled states, over all its element's atoms, and its marks are the means around their 10% and 90% points. Its count includes its share of the bonds, so a formally empty shell has one too.", "What a shell has below the lowest energy that is counted, as in the 2s bands of N, O and F, is left out, so its count can be short.", "Energies are from the valence-band top, and states are counted down to −12 eV, or −17 for Bi 6s. A shell may have gaps between its marks, so its centre is a mean and needn't be a level. Weight in a distant band can pull a mark far out, and the centre too.", "The shares of the highest filled and the lowest empty state are means over any states that are degenerate with them. Those within 0.3 eV can differ, since a flatter band nearby can outweigh that state.", "The rest of the states lies in shells that aren't named, such as most elements' outer s, or in no orbital, as between the atoms. Most metals' empty p shells aren't projected on, so their neighbours' counts and shares take in part of that weight.", "The empty d shell of Ca is projected on for the shares, and not for the counts.", "The d shell of Ca is wide enough to take in part of the neighbours' states, so its weight in the filled states can be too high.", "These states are calculated without spin–orbit coupling, which would split Bi 6p."], "values": {"filled_shells": {"Bi 6s": {"electrons_per_atom": 1.0, "centre_eV": -8.54, "lower_mark_eV": -10.1, "upper_mark_eV": -6.6}, "Bi 6p": {"electrons_per_atom": 1.1, "centre_eV": -3.75, "lower_mark_eV": -5.4, "upper_mark_eV": -2.2}, "O 2p": {"electrons_per_atom": 5.1, "centre_eV": -1.72, "lower_mark_eV": -4.6, "upper_mark_eV": -0.4}}, "shares_within_0.3_eV_of_the_valence_band_top_percent": {"O 2p": 96, "Ca 3d": 1, "the rest": 2}, "shares_within_0.3_eV_of_the_conduction_band_bottom_percent": {"O 2p": 48, "Bi 6s": 25, "Ca 3d": 5, "the rest": 21}, "shares_of_the_highest_filled_state_percent": {"O 2p": 98, "the rest": 2}, "shares_of_the_lowest_empty_state_percent": {"O 2p": 45, "Bi 6s": 25, "Ca 3d": 6, "the rest": 24}}, "structure": {"cell": {"a": 7.655, "b": 10.629, "c": 7.643}, "sites": [["Ca", "4a", 0, 0, 0], ["Ca", "4c", 0.25, 0.25, 0.25], ["Bi", "4b", 0, 0, 0.5], ["Bi", "4d", 0.25, 0.25, 0.75], ["O", "4e", 0, 0.25, 0.8531], ["O", "8h", 0, 0.0971, 0.2641], ["O", "16j", 0.2177, 0.1182, 0.5525]], "relaxed_in": "r²SCAN", "starting_structure": "a guess, made by putting other elements into another crystal's structure, and relaxing or resizing it with learned potentials"}, "ground_state": {"method": "r²SCAN", "program": "our DFT code", "energy_above_hull_meV_per_atom": 0, "magnetic_order": "none"}, "notes_on_the_results": {"notes": ["The remaining notes are on the crystal's structure and ground state.", "At its size, the gap in r²SCAN is typically 20 to 40% too narrow, by our tests, and can be under half the real one."]}, "run_times": {"this_property": ["Our DFT code, r²SCAN single point with density of states, 2 runs (22 atoms, 5×5×5 k-mesh, 10×10×10 k-mesh for the density of states): 41 to 59 s each on 16 vCPUs.", "Of these, the runs added for the analysis of the shells used 16 vCPU-minutes.", "Of these, the runs added for the analysis of the band edges used 11 vCPU-minutes."]}}